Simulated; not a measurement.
{"formula": "LaRh3Sn2", "space_group": "Imma", "property": "plasma frequency and Fermi velocity", "method": {"name": "r²SCAN", "program": "The DFT code and BoltzTraP2 26.3.1", "known_error": "In our tests on 28 metals, its plasma frequencies missed the measured ones by 13% in the median and were mostly too high, most of all in the magnets Fe and FeSn, at 1.7 and 2.6 times the measured."}, "notes": ["BoltzTraP2 interpolated the bands from 1106 irreducible k-points. The sums over the Fermi surface are at 300 K, without spin–orbit coupling. The plasma frequency is Drude's, unscreened. All electrons are taken to have one mean free path λ, which isn't calculated. Correlations that make electrons heavier are left out."], "caution": "The crystal's structure or ground state is in some doubt; see the notes after the results.", "values": {"plasma_frequency_eV": 1.98, "rms_fermi_velocity_1e5_m_per_s": 4.2, "resistivity_times_mean_free_path_1e-16_ohm_m2": 58.3, "lowest_plasma_frequency_eV": 1.46, "highest_plasma_frequency_eV": 2.55, "resistivity_times_mean_free_path_along_best_axis_1e-16_ohm_m2": 44.3, "resistivity_times_mean_free_path_along_worst_axis_1e-16_ohm_m2": 81.1}, "structure": {"cell": {"a": 7.944, "b": 10.186, "c": 5.983}, "sites": [["La", "4e", 0, 0.25, 0.6903], ["Rh", "4c", 0.25, 0.25, 0.25], ["Rh", "8f", 0.2788, 0, 0], ["Sn", "8h", 0, 0.083, 0.2048]], "relaxed_in": "r²SCAN", "starting_structure": "a guess, made by putting other elements into another crystal's structure, and relaxing or resizing it with learned potentials"}, "ground_state": {"method": "r²SCAN", "program": "dft", "energy_above_hull_meV_per_atom": 49, "magnetic_order": "none"}, "notes_on_the_results": {"notes": ["The plasma frequency is 2.55 eV along a, 1.76 along b and 1.46 along c, with a root mean square of 1.98. On their own k-mesh, these sums have 0.17 states per eV and atom at the Fermi level.", "The resistivity times λ is 44.3 × 10⁻¹⁶ Ω m² along a, 60.3 along b and 81.1 along c, with a harmonic mean of 58.3.", "The remaining notes are on the crystal's structure and ground state.", "The crystal lies 49 meV per atom above another structure of this formula, one built by analogy with a form of CaRh₃Sn₂, in space group P6mm."]}, "run_times": {"this_property": ["r²SCAN single point with band energies, 7 runs (12 atoms, 192 k-points): from 17 s (bands at 71 k-points) to 74 s (bands at 1,106 k-points) on 16 vCPUs (Intel Xeon), summing to 5.0 min.", "BoltzTraP2, band interpolation and Boltzmann transport, 4 runs (12 atoms): from 5 s (7 bands, 71 irreducible k-points) to 8 s (7 bands, 1,106 irreducible k-points) on 4 vCPUs (AMD EPYC), summing to 24 s.", "Together these used 81 vCPU-minutes."]}}